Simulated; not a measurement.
{"formula": "Ba2C2At", "space_group": "C2/c", "property": "plasma frequency and Fermi velocity", "method": {"name": "r²SCAN+rVV10", "program": "The DFT code and BoltzTraP2 26.3.1", "known_error": "In our tests on 28 metals, its plasma frequencies missed the measured ones by 13% in the median and were mostly too high, most of all in the magnets Fe and FeSn, at 1.7 and 2.6 times the measured."}, "notes": ["BoltzTraP2 interpolated the bands from 2550 irreducible k-points. The sums over the Fermi surface are at 300 K, without spin–orbit coupling. The plasma frequency is Drude's, unscreened. All electrons are taken to have one mean free path λ, which isn't calculated. Correlations that make electrons heavier are left out.", "The remaining notes are on the crystal's structure and ground state.", "Nearly all the compounds of At from which the hull is built are copies of like elements' compounds, so a missing competing phase is likelier than usual.", "Spin–orbit coupling, left out unless a result names it, is strong in At. In our r²SCAN tests it raised four astatides' formation energies by 0.2 eV per At atom, lowered KAtF₄'s by as much, and narrowed the astatides' gaps by up to 0.9 eV."], "structure": {"cell": {"a": 16.919, "b": 4.71, "c": 7.884, "beta": 100.9}, "sites": [["Ba", "8f", 0.1526, 0.1904, 0.1448], ["C", "8f", 0.231, 0.3524, 0.5271], ["At", "4e", 0, 0.7006, 0.25]], "relaxed_in": "r²SCAN+rVV10", "starting_structure": "a guess, made by putting other elements into another crystal's structure, with its cell estimated from like compounds, by learned potentials and a fit to DFT's volumes"}, "values": {"plasma_frequency_eV": 2.26, "rms_fermi_velocity_1e5_m_per_s": 3.3, "resistivity_times_mean_free_path_1e-16_ohm_m2": 34.2, "lowest_plasma_frequency_eV": 1.29, "highest_plasma_frequency_eV": 2.75, "resistivity_times_mean_free_path_along_best_axis_1e-16_ohm_m2": 24.9, "resistivity_times_mean_free_path_along_worst_axis_1e-16_ohm_m2": 83.2}, "ground_state": {"method": "r²SCAN+rVV10", "program": "dft", "energy_above_hull_meV_per_atom": 0, "magnetic_order": "none"}, "notes_on_the_results": {"notes": ["The plasma frequency is 2.75 eV along b, 2.46 along c and 1.29 normal to the bc plane, with a root mean square of 2.26. On their own k-mesh, these sums have 0.55 states per eV and atom at the Fermi level.", "The resistivity times λ is 24.9 × 10⁻¹⁶ Ω m² along b, 28.2 along c and 83.2 normal to the bc plane, with a harmonic mean of 34.2.", "The remaining notes are on the crystal's structure and ground state.", "The crystal's relaxation began in space group P-1 with 10 atoms in the primitive cell, and ended within 0.03 Å of the higher symmetry of space group C2/c."]}, "run_times": {"this_property": ["r²SCAN+rVV10 single point with band energies, 7 runs (10 atoms, 168 k-points): from 39 s (bands at 136 k-points) to 2.2 min (bands at 2,550 k-points) on 16 vCPUs, summing to 7.2 min.", "BoltzTraP2, band interpolation and Boltzmann transport, 4 runs (10 atoms, 2 bands): from 3 s (136 irreducible k-points) to 26 s (2,550 irreducible k-points) on 4 vCPUs (AMD EPYC), summing to 37 s.", "Together these used 2.0 vCPU-hours."]}}